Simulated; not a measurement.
{"capacitor": "A film of polar (Pca2₁) Hf₀.₅Zr₀.₅O₂ (001), 8 cation planes thick, at the polar bulk's lattice, between Ru(0001) electrodes, polarised upwards, with one O moved from the film's outermost layer into the electrode at the top face", "model": "It's a periodic stack at 0 K, which starts as one domain with abrupt, coherent interfaces, though the search may move their outermost anions. One slab of the electrode joins the film's top to the next image's bottom, which shorts the capacitor. The cell's area is 79.2 Å², each plane has 6 of the film's cations, and the electrodes are strained onto it. The alloy is one ordered arrangement, with the same composition in every layer, so its gap can differ from a random alloy's. Unless a change is named, the film starts stoichiometric, with each face ending in half of a plane of O, one for each outermost cation. Polarisation is counted from the cubic fluorite's, with every O kept between its two planes of cations.", "method": "Plane-wave PAW DFT in VASP 6.6.1 at 520 eV, with 3 irreducible k-points, Gaussian smearing of 0.15 eV and no spin. For each face the learned potential PET-MAD proposed structures, from a basin-hopping search of the registry and the outermost atoms' places, at one orientation of the electrode. Where it found several low ones, they were ranked by three DFT steps each, in a film of 6 cation planes whose middle was held as in the bulk. The whole stack's atoms and its third cell vector were then relaxed in r²SCAN+rVV10, with PET-MAD proposing the steps. Every other method is a single point on that structure. In that relaxed stack PET-MAD tried 18 anions to take and 24 places for the atom. After three DFT steps its best starts had 0.02 eV, 0.55 eV, 0.00 eV and 0.43 eV over the one that was relaxed in r²SCAN+rVV10, as a neutral cell. The defect repeats every 79 Å² (1.3×10¹⁴ cm⁻²), with its nearest image 7.3 Å away. A defect can trade electrons with the electrodes, and a charged one is then a sheet of charge, which can cost more than a dilute one would. No atom enters or leaves the cell. Where atoms took each other's sites, the defect is given where it ended. The emptied site is carried with the cation planes beside it. The bands' shifts are those of the electrostatic potential at the cations. A barrier is the distance from the Fermi level to the film's band edge, extrapolated to its outermost cations along the straight line of the electrostatic potential at its middle's atoms, whose slope is the field. In a polar (001) fluorite that line is fitted with a tail from each face, which falls to 31% a plane, so its field is the one that the middle would have without the faces' distortions. r²SCAN+rVV10's edges are those of a crystal that repeats the film's middle, on a Γ-centred mesh and without spin–orbit coupling. A layer's offset is null where it lacks a fifth or more of the bulk's anions. The outermost layer has the O on both sides of the outermost cations.", "known_errors": "Against measurements of which electrode takes more oxygen from Hf₀.₅Zr₀.₅O₂, three of four pairs are in the right order, which just misses our mark. TiN rightly comes before RuO₂, Mo and Pt, but W wrongly comes after Pt, by 0.3 eV (9%). Faces of nearly the same energy can have very different barriers, and the search can miss a lower one. Between HfO₂, Hf₀.₅Zr₀.₅O₂ and ZrO₂ on one electrode, beyond the usual shift between those films, 30% of the barriers differed by over 0.25 eV (14% of their mean), and the worst by 2.5 eV, which can reverse the change on switching. So such a difference may come from the face that was found, and not from the film or electrode.", "numerical_checks": "The relaxation took 5 DFT points, and left a largest force of 0.028 eV/Å. A single point with spin ended with no moment over 0.05 µB.", "doubts": ["The electrode is strained by up to 5.9%."], "the_film's_bulk": {"lattice": "stress-free", "atoms_in_its_cell": 12, "that_cell's_r²SCAN+rVV10_edges_A": [5.245, 5.035, 5.057], "angles_deg": [90.0, 90.0, 90.0], "gaps_eV": {"r²SCAN+rVV10": 4.59, "PBEsol": 4.03, "LDA": 3.97, "RPBE": 4.14, "TASK": 5.33, "HSE06": 5.75}, "the_polar_phase's_r²SCAN+rVV10_polarisation_across_the_film_uC_per_cm2": 54.7, "its_PBEsol_optical_permittivity": 5.22}, "the_electrodes": {"crystal": "hcp Ru", "face": "Ru(0001)", "r²SCAN+rVV10_bulk_a_b_c_A": [2.699, 2.699, 4.255], "principal_strains_to_fit_the_film_percent": [2.7, -5.9], "atomic_planes": 6, "atoms_in_its_first_plane": {"Ru": 13}}, "energy_to_make_it_eV": {"r²SCAN+rVV10": 3.67, "PBEsol": 3.38, "LDA": 3.27, "RPBE": 3.64, "the_methods_agree_in_sign": "yes", "PBEsol_on_a_finer_k-mesh": 3.37}, "without_the_defect": {"outcome": "It stays polar, with 107% of the bulk's polarisation across its middle.", "r²SCAN+rVV10_barriers_at_the_bottom_and_top_eV": {"for_electrons": [2.04, 2.52], "for_holes": [2.58, 2.1]}, "r²SCAN+rVV10_upward_field_MV_per_cm": 2.7}, "r²SCAN+rVV10_surroundings": {"the_emptied_site": {"height_above_the_bottom_cation_plane_A": 17.91, "its_nearest_atoms_before_A": "Hf 1.99; Zr 2.13; Ru 2.22; O 2.71; O 2.73; O 2.80; O 2.88; Hf 2.92", "and_after_A": "Hf 1.97; Zr 2.30; Ru 2.38; O 2.53; O 2.65; Ru 2.74; O 2.78; O 2.85"}, "the_moved_or_added_atom": {"height_above_the_bottom_cation_plane_A": 21.2, "its_nearest_atoms_A": "Ru 1.95; Ru 1.95; Ru 1.95; Ru 1.96; Ru 2.71; Ru 2.81; Ru 2.87; Ru 2.94", "Bader_charge_e": -0.89, "depth_past_the_electrode's_first_plane_of_metal_A": 1.18}, "electrons_that_the_electrode's_own_atoms_gain_at_the_bottom_and_top_by_Bader": [0.0, -0.07], "cation_planes_from_the_bottom": {"height_A": [0.0, 2.51, 5.05, 7.58, 10.1, 12.62, 15.12, 17.54], "cations'_offset_above_their_layer's_anions_A": [null, 0.29, 0.3, 0.31, 0.31, 0.32, 0.33, null], "that_offset_in_the_bulk_A": [0.29, 0.29, 0.29, 0.29, 0.29, 0.29, 0.29, 0.29], "states_at_the_Fermi_level_per_eV_and_cation": [0.059, 0.0033, 0.00021, 1.9e-05, 4.9e-05, 0.0006, 0.0067, 0.14], "cations'_mean_Bader_charge_e": [2.57, 2.67, 2.67, 2.67, 2.67, 2.67, 2.67, 2.35], "that_offset_without_the_defect_A": [null, 0.3, 0.31, 0.31, 0.31, 0.32, 0.34, null], "the_defect's_shift_of_the_bands_against_the_Fermi_level_eV": [-0.03, -0.03, -0.04, -0.06, -0.08, -0.1, -0.11, -0.1]}}, "r²SCAN+rVV10_structure": {"formula": "O96Zr24Hf24Ru78", "cell_A": [[5.247, 5.035, 0.0], [-5.242, 10.07, 0.0], [-0.84, -3.079, 33.791]], "only_these_atoms_are_printed": "those within 4.5 Å of the defect", "the_emptied_site_x_y_z_A": [4.82, 5.83, 17.91], "atoms_x_y_z_A": "Hf 5.06 4.91 15.07; Zr 2.45 2.55 15.15; Zr 2.43 7.64 15.16; O -2.01 10.77 15.39; O 0.55 1.69 15.62; O 3.36 5.93 15.85; O -1.26 13.69 16.44; O -3.96 9.11 16.45; O 1.22 4.09 16.49; O -1.33 3.53 16.53; O -3.00 12.02 17.35; Hf 0.24 2.60 17.49; Zr -2.40 10.05 17.50; Hf 0.18 12.62 17.52; Zr 2.72 4.94 17.61; O -0.45 10.74 17.75; O 1.92 6.76 17.99; Ru -2.44 12.49 19.27; Ru -0.32 10.91 19.99; Ru 0.51 1.28 20.04; Ru 0.10 13.71 20.07; Ru 1.43 6.76 20.08; Ru -1.44 2.87 20.12; Ru 0.97 3.94 20.13; Ru -2.79 9.73 20.13; Ru 3.43 5.18 20.18; O -2.26 12.54 21.20; Ru 0.61 12.22 22.10; Ru -0.59 4.09 22.17; Ru 1.83 5.25 22.21; Ru 0.22 9.52 22.21; Ru -2.23 8.32 22.21; Ru -1.79 10.96 22.24; Ru -4.23 9.89 22.27; Ru 4.27 6.44 22.28; Ru 1.36 2.52 22.29; Ru 3.91 3.80 22.30; Ru -0.29 10.96 24.36; Ru 0.13 13.65 24.37; Ru -2.72 9.77 24.37; Ru 0.91 3.99 24.38; Ru 3.32 5.15 24.38; Ru -2.31 12.49 24.40; Ru 0.51 1.26 24.40"}, "notes_on_the_results": {"doubts": ["At one face or both, the electrode's atoms moved by a median of up to 0.3 Å against the film, so the energy includes its sliding or rearranging."]}, "run_times": ["r²SCAN+rVV10 relaxation of the film's bulk crystal in VASP (12 atoms): 974 s on 32 vCPUs (AMD EPYC).", "r²SCAN+rVV10, PBEsol, LDA, RPBE, TASK band edges of the film's bulk crystal in VASP (12 atoms): 110 s on 32 vCPUs (AMD EPYC).", "HSE06 band edges of the film's bulk crystal in VASP (12 atoms): 2,856 s on 32 vCPUs (AMD EPYC).", "r²SCAN+rVV10 Berry phases and PBEsol optical permittivity of the film's bulk crystal in VASP (12 atoms): 1,084 s on 32 vCPUs (AMD EPYC).", "r²SCAN+rVV10 relaxation of an electrode's bulk crystal in VASP (2 atoms): 217 s on 16 vCPUs (AMD EPYC).", "search for an interface's structure with the learned potential PET-MAD, 2 runs (150 atoms): 1,034 to 1,069 s each on 32 vCPUs (AMD EPYC).", "first relaxation of a capacitor with the learned potential PET-MAD, 8 runs (186 to 222 atoms): 15 to 24 s each on 8 vCPUs (Intel Xeon).", "r²SCAN+rVV10 relaxation of a capacitor in VASP, with steps from PET-MAD, 13 runs (186 to 222 atoms): 4,056 to 11,763 s each on 32 vCPUs (AMD EPYC, Intel Xeon).", "search for a defect's site with the learned potential PET-MAD, 3 runs (222 atoms): 318 to 598 s each on 32 vCPUs (AMD EPYC, Intel Xeon).", "r²SCAN+rVV10 single point of a capacitor in VASP, with Bader charges by critic2, 2 runs (222 atoms): 2,501 to 5,729 s each on 32 vCPUs (AMD EPYC).", "PBEsol, LDA, RPBE single points of a capacitor in VASP, 2 runs (222 atoms): 3,402 to 5,647 s each on 32 vCPUs (AMD EPYC).", "PBEsol single point of a capacitor in VASP, 2 runs (222 atoms): 3,070 to 3,079 s each on 32 vCPUs (AMD EPYC).", "r²SCAN+rVV10 single point of a capacitor with spin in VASP, 2 runs (222 atoms): 11,324 to 11,409 s each on 32 vCPUs (AMD EPYC).", "TASK single point of a capacitor in VASP (222 atoms): 5,675 s on 32 vCPUs (AMD EPYC).", "r²SCAN+rVV10 band edges and Berry phase of a crystal that repeats the film's middle in VASP (12 atoms): 104 s on 32 vCPUs (AMD EPYC)."]}